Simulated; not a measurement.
{"material": "Pm-3m LuPd(111) on P6₃/mmc K₃As(0001)", "family": "metals on semiconductors and insulators", "design": {"substrate": "K3As", "film": "LuPd", "fit": 1}, "method": "One abrupt interface between two stoichiometric slabs in vacuum, at 0 K, with the film strained to the substrate. Indices are on the axes of each space group's standard setting. Each crystal was relaxed beforehand in r²SCAN+rVV10 in VASP. The learned potential PET-MAD ranked its faces and endings, and with D3 chose the arrangement, and but for magnetic metals and some other magnets set the film's thinning and inner displacements and each slab's far face, which DFT holds as they are. r²SCAN+rVV10 in our DFT code (PAW, 480 eV, dipole correction) relaxed up to 6 Å on each side of the interface, and the same atoms of each slab alone, for up to three pairs of endings. The values are those of the pair with the highest work of separation less the cost of its two cuts, which is the potential's less what the bare slabs gain in DFT. Band edges are those of the unstrained bulk crystals in HSE06, plus any spin–orbit shift from r²SCAN in VASP, lined up by the atoms' potentials in each slab's middle, and followed to the interface along any field there.", "check_against_measurements": {"summary": "The barriers were compared with published measurements on 249 pairs, whatever face was measured and with a pair's two barriers related by its measured gap, and were 0.45 eV off for electrons and 0.53 for holes (root mean square), with the largest misses on wide gaps. Their differences between two substrates under one metal beat predicting none, though for electrons only narrowly without the gaps of over 5 eV, but those between two metals on one substrate didn't: they were 0.44 eV off against 0.38, though 70% of those measured at 0.2 eV or more had the right sign. The works were compared with those of 62 pairs, mostly from liquid drops on ceramics or glass and then raised by 28% (the median by which the solid metals' calculated surface energies exceed their liquids' measured surface tensions), and were 0.76 J/m² too high on average, most of all on nitrides, SiC and diamond, and their differences were worse than predicting none (1.04 against 0.54 J/m²). The dipole is unchecked. Where two metals' barriers were calculated to differ by 0.65 eV or more, the measured difference was typically a third of that, so a ranking of metals is the calculation's, and may not hold in real contacts. The 25 electron barriers that were calculated at 0.6 eV or less, with 1.5 eV or more for holes, were 0.5 eV too low on average. About a fifth of the library was added after this comparison: most of its magnets, ordered alloys and semimetals, every crystal of over 24 atoms, and those with Pr, Nd or a noble gas. Eleven electron barriers with those metals, seven of them Cr's, were then 0.77 eV off, or 0.43 without Cr on BN, which was 2.2 eV too low. Three more were stopped unfinished.", "properties": {"electron barrier": {"bar": "missed, with an error in a change of substrate of 0.63 eV, against a bar of 0.40 and 1.31 for predicting no change", "least_change_taken_as_resolved": "0.65 eV"}, "hole barrier": {"bar": "missed, with an error in a change of substrate of 0.80 eV, against a bar of 0.40 and 1.71 for predicting no change", "least_change_taken_as_resolved": "0.8 eV"}}, "failed": {"a barrier's change between two metals on one substrate": "an error of 0.44 eV, against a bar of 0.40 and 0.38 for predicting no change", "work of separation": "an error in a change of 1.04 J/m², against a bar of 0.45 and 0.54 for predicting no change"}}, "known_limit": "Against measurements of liquid metals on crystals with a gap, this method's works of separation did worse than predicting no change. They are those of ideal, clean faces, and can be many times the measured ones, above all on diamond, SiC and nitrides. Where our DFT code holds a lanthanide's 4f shell in the core, it uses pslibrary's PAW files with an added f projector. That projector was set by agreement with VASP, so a repeat in VASP isn't wholly independent.", "warnings": ["The 4f electrons of Lu are held in the core, as for a trivalent atom, by pslibrary's PAW files with an added f projector that was set by agreement with VASP.", "Nothing tests how far the two crystals would react in time, or whether this interface could be grown. Other faces, endings or oxygen contents can give very different values."], "caution": "Some of these results are doubtful; see the notes after them.", "substrate": {"formula": "K3As", "space_group": "P6_3/mmc", "lattice_lengths_A": [5.755, 5.755, 10.17], "face": "(0001)", "cells_in_the_ending": 1, "outer_planes_before_relaxing": "K, KAs at 1.7 Å", "on_the_relaxed_bare_face": "each element's outermost atom lies at a depth of 0.0 Å for K and 1.8 Å for As", "hse06_gap_eV": 0.73, "r2scan_rvv10_gap_without_spin_orbit_coupling_eV": 0.5, "spin_orbit_coupling_included": true, "bare_ionisation_energy_eV": 2.42, "bare_electron_affinity_eV": 1.69}, "film": {"formula": "LuPd", "space_group": "Pm-3m", "lattice_lengths_A": [3.395, 3.395, 3.395], "face": "(111)", "cells_in_the_ending": 1, "outer_planes_before_relaxing": "Lu, Pd at 1.0 Å, Lu at 2.0 Å, Pd at 2.9 Å", "on_the_relaxed_bare_face": "each element's outermost atom lies at a depth of 0.0 Å for Lu and 0.9 Å for Pd", "note": "The lattice lengths are the unstrained crystal's, and the bare levels the strained film's.", "bare_work_function_eV": 2.86}, "fit": "4 cells of LuPd(111) on 3 of K₃As(0001), with [1-10] along [1-100], in 86.0 Å² and 108 atoms; the film is strained by +3.8% and +3.8% in the plane and −3.2% along its normal", "values": {"electron_barrier_eV": -0.71, "hole_barrier_eV": 1.44, "work_of_separation_J_per_m2": 0.77, "shortest_distance_across_A": 2.86, "interface_dipole_eV": 1.88}, "standard_errors": {"work_of_separation_J_per_m2": 0.01, "electron_barrier_eV": 0.71, "hole_barrier_eV": 0.71, "interface_dipole_eV": 0.9, "shortest_distance_across_A": 0.15}, "definitions": {"electron_barrier_eV": "The substrate's conduction edge less the Fermi level.", "hole_barrier_eV": "The Fermi level less the substrate's valence edge.", "work_of_separation_J_per_m2": "The energy to part the interface into two relaxed slabs, with the film still strained.", "shortest_distance_across_A": "The shortest distance between an atom of the substrate and one of the film.", "interface_dipole_eV": "How far joining raises the film's levels against the substrate's, from where a common vacuum level puts them.", "standard_errors": "Rough allowances for tied endings, a field in a slab, charge in r²SCAN's bands or a semimetal's gap on the k-mesh. They aren't statistical, and leave out the method's own error."}, "search": ["the learned potential PET-MAD, with D3's dispersion, relaxed 32 placings of 2 pairs of endings, and has a work of separation of 0.83 J/m² for this one", "K₃As ends, before relaxing and in one cell of its face, in K, KAs at 1.7 Å", "LuPd ends, before relaxing and in one cell of its face, in Lu, Pd at 1.0 Å, Lu at 2.0 Å, Pd at 2.9 Å"], "other_endings": ["in the same DFT with LuPd ending in Pd, Lu at 1.0 Å, Pd at 2.0 Å, Lu at 2.9 Å, which ranks 0.02 J/m² behind: electron barrier −0.75 eV, hole barrier 1.47 eV, dipole +2.99 eV and work of separation 0.75 J/m², with a bare work function of 3.93 eV for LuPd and Pd–As nearest across (its joined cell's furthest atom, of Pd, moved 1.98 Å; less sure, for charge in r²SCAN's own bands, a negative barrier and a rearranged joined cell)", "another pair of endings ties with the first, in this ranking or in the potential's alone, so its values could have come first"], "bonding": "shortest distance across 2.86 Å (Lu–As, the film's atom first); contacts within 1.17 times their covalent radii and 0.7 Å of both atoms' shortest: Lu–As 3.5 per nm² at 2.86–3.02 Å, Pd–K 4.6 per nm² at 3.22–3.71 Å, Lu–K 10.5 per nm² at 3.35–4.19 Å", "structure": {"cell_A": [[0.0, 9.968, 0.0], [-8.632, -4.984, 0.0], [0.0, 0.0, 50.4]], "symbols": "K K As K K K As K K K As K K K As K K K As K K K As K K K As K K K As K K K As K K K As K K K As K K K As K K K As K K K As K K K As K Pd Lu Pd Lu Pd Lu Pd Lu Pd Lu Pd Lu Pd Lu Pd Lu Pd Lu Pd Lu Pd Lu Pd Lu Pd Lu Pd Lu Pd Lu Pd Lu Pd Lu Pd Lu Pd Lu Pd Lu Pd Lu Pd Lu Pd Lu Pd Lu", "substrate_atoms": 60, "positions_from_the_learned_potential_A": [[-5.75, 3.33, 7.5], [-5.75, 0.0, 9.26], [-2.88, 1.65, 9.25], [-5.76, 3.32, 11.0], [-2.88, 1.66, 12.68], [-5.75, 0.0, 14.39], [-5.75, 3.32, 14.39], [-2.88, 1.66, 16.1], [-5.75, 3.32, 17.76], [-5.75, 0.0, 19.47], [-2.88, 1.66, 19.47], [-5.75, 3.32, 21.18], [-2.88, 1.66, 22.85], [-5.75, 0.0, 24.56], [-5.75, 3.32, 24.56], [-2.88, 1.66, 26.27], [-5.91, 3.64, 27.91], [-5.68, 0.03, 28.87], [-2.68, 1.75, 29.77], [-5.67, 2.67, 31.18], [-8.63, -1.66, 7.5], [-8.63, 4.98, 9.26], [-5.76, 6.64, 9.25], [-0.0, 3.32, 11.0], [-5.75, -3.32, 12.68], [0.0, 0.0, 14.39], [-8.63, -1.66, 14.39], [-5.75, -3.32, 16.1], [-8.63, -1.66, 17.76], [0.0, 0.0, 19.47], [-5.75, -3.32, 19.47], [-8.63, -1.66, 21.18], [-5.75, -3.32, 22.85], [0.0, 0.0, 24.56], [-8.63, -1.66, 24.56], [-5.75, -3.32, 26.27], [-0.21, 3.04, 27.76], [-8.58, 4.98, 30.42], [-5.73, 6.64, 29.75], [-8.22, -1.4, 30.74], [-2.87, -1.66, 7.5], [-2.87, 4.98, 9.26], [-0.01, 6.64, 9.25], [-2.88, -1.66, 11.0], [-8.63, 1.66, 12.68], [-2.88, 4.98, 14.39], [-2.88, 8.31, 14.39], [-8.63, 1.66, 16.1], [-2.88, 8.31, 17.76], [-2.88, 4.98, 19.47], [-8.63, 1.66, 19.47], [-2.88, 8.31, 21.18], [-8.63, 1.66, 22.85], [-2.88, 4.98, 24.56], [-2.88, 8.31, 24.56], [-8.63, 1.66, 26.27], [-2.56, 8.23, 27.86], [-2.93, 4.99, 29.95], [-0.09, 6.72, 29.73], [-3.26, -1.26, 31.05], [-4.35, 7.39, 42.9], [-2.91, 4.9, 42.35], [-5.79, 4.91, 41.31], [-4.35, 7.4, 40.33], [-2.92, 4.9, 39.52], [-5.79, 4.9, 38.49], [-4.41, 7.4, 37.5], [-2.97, 4.88, 36.68], [-5.79, 5.03, 35.47], [-3.93, 7.42, 34.78], [-2.99, 4.93, 33.66], [-5.69, 5.92, 32.56], [-4.35, 2.41, 42.9], [-2.91, -0.08, 42.35], [-5.79, -0.08, 41.31], [-4.35, 2.41, 40.33], [-2.92, -0.08, 39.52], [-5.79, -0.08, 38.49], [-4.31, 2.38, 37.49], [-2.85, -0.04, 36.69], [-5.67, -0.01, 35.82], [-4.53, 2.59, 34.73], [-3.14, 0.13, 33.96], [-6.0, -0.41, 33.3], [-0.04, 9.88, 42.9], [-7.23, 2.41, 42.35], [-1.47, 7.4, 41.31], [-0.04, 9.89, 40.33], [-7.23, 2.41, 39.52], [-1.47, 7.4, 38.49], [-8.61, 4.94, 37.38], [-7.27, 2.41, 36.7], [-1.3, 7.27, 35.57], [-0.11, 9.72, 34.51], [-7.29, 2.11, 33.98], [-0.87, 6.72, 32.48], [-0.04, 4.9, 42.9], [-7.23, -2.57, 42.35], [-1.47, 2.42, 41.31], [-0.04, 4.91, 40.33], [-7.23, -2.57, 39.52], [-1.47, 2.41, 38.49], [-0.04, 4.88, 37.54], [-7.17, -2.62, 36.49], [-1.63, 2.29, 35.57], [-0.26, 4.68, 34.83], [-7.8, -2.66, 33.69], [-2.02, 2.29, 32.63]], "relaxed_positions_A": [[-5.75, 3.33, 7.5], [-5.75, 0.0, 9.26], [-2.88, 1.65, 9.25], [-5.76, 3.32, 11.0], [-2.88, 1.66, 12.68], [-5.75, 0.0, 14.39], [-5.75, 3.32, 14.39], [-2.88, 1.66, 16.1], [-5.75, 3.32, 17.76], [-5.75, 0.0, 19.47], [-2.88, 1.66, 19.47], [-5.75, 3.32, 21.18], [-2.88, 1.66, 22.85], [-5.75, 0.0, 24.56], [-5.75, 3.32, 24.56], [-2.88, 1.66, 26.27], [-5.87, 3.62, 27.96], [-5.7, 0.05, 28.95], [-2.72, 1.75, 29.73], [-5.7, 2.64, 31.25], [-8.63, -1.66, 7.5], [-8.63, 4.98, 9.26], [-5.76, 6.64, 9.25], [-0.0, 3.32, 11.0], [-5.75, -3.32, 12.68], [0.0, 0.0, 14.39], [-8.63, -1.66, 14.39], [-5.75, -3.32, 16.1], [-8.63, -1.66, 17.76], [0.0, 0.0, 19.47], [-5.75, -3.32, 19.47], [-8.63, -1.66, 21.18], [-5.75, -3.32, 22.85], [0.0, 0.0, 24.56], [-8.63, -1.66, 24.56], [-5.75, -3.32, 26.27], [-0.2, 3.08, 27.78], [-8.59, 4.96, 30.34], [-5.74, 6.65, 29.71], [-8.24, -1.42, 30.76], [-2.87, -1.66, 7.5], [-2.87, 4.98, 9.26], [-0.01, 6.64, 9.25], [-2.88, -1.66, 11.0], [-8.63, 1.66, 12.68], [-2.88, 4.98, 14.39], [-2.88, 8.31, 14.39], [-8.63, 1.66, 16.1], [-2.88, 8.31, 17.76], [-2.88, 4.98, 19.47], [-8.63, 1.66, 19.47], [-2.88, 8.31, 21.18], [-8.63, 1.66, 22.85], [-2.88, 4.98, 24.56], [-2.88, 8.31, 24.56], [-8.63, 1.66, 26.27], [-2.6, 8.23, 27.9], [-2.95, 4.99, 29.97], [-0.07, 6.68, 29.68], [-3.28, -1.26, 31.08], [-4.31, 7.41, 42.91], [-2.87, 4.92, 42.35], [-5.75, 4.92, 41.31], [-4.32, 7.41, 40.33], [-2.88, 4.92, 39.53], [-5.75, 4.92, 38.5], [-4.36, 7.45, 37.49], [-2.97, 4.9, 36.67], [-5.8, 5.04, 35.44], [-3.82, 7.39, 34.74], [-2.98, 4.88, 33.68], [-5.71, 5.98, 32.54], [-4.31, 2.42, 42.91], [-2.87, -0.06, 42.35], [-5.75, -0.06, 41.31], [-4.32, 2.43, 40.33], [-2.88, -0.06, 39.53], [-5.75, -0.06, 38.5], [-4.28, 2.39, 37.53], [-2.83, -0.04, 36.68], [-5.68, 0.05, 35.88], [-4.55, 2.6, 34.76], [-3.23, 0.15, 33.98], [-6.04, -0.46, 33.41], [0.0, 9.9, 42.91], [-7.19, 2.43, 42.35], [-1.43, 7.42, 41.31], [-0.0, 9.9, 40.33], [-7.2, 2.43, 39.53], [-1.44, 7.41, 38.5], [-8.57, 5.03, 37.39], [-7.26, 2.46, 36.71], [-1.26, 7.25, 35.62], [-0.1, 9.72, 34.52], [-7.32, 2.05, 34.04], [-0.81, 6.66, 32.45], [0.0, 4.91, 42.91], [-7.19, -2.56, 42.35], [-1.43, 2.43, 41.31], [-0.0, 4.92, 40.33], [-7.2, -2.56, 39.53], [-1.44, 2.43, 38.5], [0.05, 4.92, 37.55], [-7.1, -2.61, 36.45], [-1.65, 2.27, 35.58], [-0.32, 4.63, 34.84], [-7.87, -2.69, 33.69], [-2.05, 2.25, 32.63]], "largest_force_eV_per_A": 0.034}, "notes_on_the_results": {"warnings": ["The Fermi level has reached r²SCAN's own conduction band, whose carriers hold it back, so the barriers are less sure. The edges are read just behind the relaxed atoms.", "A negative barrier's size isn't reliable, since the edges were corrected after the charge had settled, and the k-mesh misses the band's extremum. It means that there is little or no barrier, and that the other is about the gap."]}, "run_times": ["structure search with the learned potential PET-MAD and D3 (108 atoms): 225 s on 16 vCPUs (AMD EPYC).", "r²SCAN+rVV10 potentials and edges of a bulk crystal in our DFT code (8 atoms): 5 s on 16 vCPUs (AMD EPYC).", "HSE06 band edges of a bulk crystal in our DFT code (8 atoms): 9 s on 16 vCPUs (AMD EPYC).", "r²SCAN+rVV10 relaxation of a slab in our DFT code, 4 runs (48 to 108 atoms): 120 to 4,193 s each on 16 vCPUs (Intel Xeon).", "r²SCAN+rVV10 single point of a slab in our DFT code, 4 runs (48 to 108 atoms): 154 to 4,905 s each on 16 vCPUs (Intel Xeon).", "r²SCAN+rVV10 relaxation of a slab in our DFT code (60 atoms): 42 s on 16 vCPUs (Intel Xeon).", "r²SCAN+rVV10 single point of a slab in our DFT code (60 atoms): 262 s on 16 vCPUs (Intel Xeon)."]}